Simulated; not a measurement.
{"material": "amorphous Si₈₁La₁₃Al₆ oxynitride with 9% N", "family": "silicate, aluminate and oxynitride glasses", "design": {"Al": 6, "Mg": 0, "Sr": 0, "La": 13, "Y": 0, "Sc": 0, "Ta": 0, "Ti": 0, "nitrogen": 9}, "nominal_atomic_percent": {"Si": 28.69, "La": 4.61, "Al": 2.12, "O": 58.76, "N": 5.81}, "method": "One small cell of this glass, which a learned potential quenched from the melt. r²SCAN in the DFT code relaxed the atoms without spin, in a cell whose volume the potential had set, and HSE06 was run on the result. A gap lies between a cell's highest filled and lowest empty levels at Γ, so tail and defect states count. The formation energy is from the elements' crystals and O₂ and N₂ molecules, with no correction. The quench is many orders of magnitude faster than any real melt's, and the glass has no hydrogen or pores, so a deposited film may be denser or lighter. This composition may crystallise, unmix or lose nitrogen when it is really melted.", "check_against_measurements": "None of these values has been checked against measurements.", "atoms_in_the_cell": {"Al": 1, "La": 4, "N": 5, "O": 46, "Si": 23}, "shows_crystalline_order": false, "formation_energy_ev_per_atom": -2.817, "r2scan_gap_ev": 3.75, "hse06_gap_ev": 5.383, "relaxation": {"converged": true, "steps": 7, "energy_change_ev": -0.112, "largest_force_left_ev_per_angstrom": 0.048}, "structure_from_the_learned_potential": {"cubic_cell_side_angstrom": 10.48, "positions_angstrom": {"Al": [[4.745, 9.849, 8.021]], "La": [[3.11, 4.533, 0.905], [4.09, 5.011, 4.236], [5.744, 6.32, 7.728], [0.785, 2.111, 2.924]], "N": [[10.237, 3.24, 9.809], [7.395, 7.381, 2.481], [5.972, 9.179, 9.305], [6.905, 10.124, 3.087], [7.978, 4.863, 1.241]], "O": [[2.329, 0.651, 3.304], [0.239, 4.557, 7.247], [8.803, 9.606, 9.829], [7.787, 2.823, 6.433], [5.209, 8.719, 1.587], [3.665, 5.644, 6.787], [8.747, 5.344, 5.919], [3.668, 7.726, 10.189], [0.769, 9.479, 6.884], [2.963, 3.623, 2.888], [3.995, 2.155, 4.92], [0.545, 4.838, 4.516], [2.009, 7.566, 8.112], [4.754, 1.027, 2.42], [9.816, 1.215, 6.865], [4.532, 4.824, 9.057], [8.903, 8.865, 4.155], [5.418, 5.405, 2.187], [1.993, 4.759, 8.995], [0.442, 6.947, 6.107], [6.804, 0.606, 0.46], [4.975, 8.549, 6.745], [6.825, 2.392, 2.274], [6.184, 6.799, 0.07], [7.523, 0.771, 8.263], [3.181, 9.786, 8.793], [4.613, 0.9, 7.225], [5.212, 7.904, 4.142], [9.706, 8.817, 1.633], [7.704, 0.255, 5.661], [9.324, 1.017, 3.675], [10.065, 6.779, 3.154], [7.915, 3.944, 3.946], [2.318, 6.181, 2.979], [0.061, 0.681, 0.605], [2.004, 1.183, 6.292], [1.038, 8.855, 10.214], [1.967, 2.447, 0.516], [6.213, 4.909, 5.844], [9.361, 3.022, 1.755], [2.736, 8.14, 5.525], [1.059, 1.072, 8.735], [9.98, 5.585, 9.852], [3.255, 3.152, 7.295], [4.283, 10.17, 4.699], [0.5, 4.844, 1.691]], "Si": [[3.318, 4.598, 7.989], [8.282, 10.39, 4.153], [5.249, 8.185, 0.053], [0.791, 5.729, 3.084], [7.309, 10.281, 9.593], [6.182, 8.545, 2.901], [7.639, 4.19, 5.528], [6.336, 0.877, 2.016], [6.754, 6.06, 1.495], [9.01, 7.943, 2.817], [4.266, 8.688, 5.268], [7.933, 3.536, 2.372], [10.366, 5.444, 5.925], [0.34, 4.556, 8.87], [2.416, 8.519, 9.384], [1.511, 8.05, 6.631], [9.642, 4.405, 0.624], [10.151, 9.588, 0.297], [8.189, 1.271, 6.835], [3.523, 1.791, 6.481], [3.825, 0.932, 3.757], [0.794, 0.602, 7.208], [0.747, 1.865, 10.117]]}}, "structure_relaxed_by_dft": {"cubic_cell_side_angstrom": 10.48, "positions_angstrom": {"Al": [[4.732, 9.874, 8.001]], "La": [[3.13, 4.453, 0.911], [4.092, 4.957, 4.241], [5.711, 6.311, 7.711], [0.788, 2.113, 2.968]], "N": [[10.234, 3.238, 9.82], [7.385, 7.399, 2.475], [5.943, 9.224, 9.305], [6.914, 10.137, 3.101], [7.981, 4.885, 1.24]], "O": [[2.33, 0.627, 3.306], [0.244, 4.572, 7.253], [8.783, 9.575, 9.815], [7.833, 2.82, 6.418], [5.214, 8.742, 1.587], [3.643, 5.658, 6.785], [8.755, 5.354, 5.91], [3.67, 7.764, 10.163], [0.762, 9.469, 6.909], [3.01, 3.571, 2.897], [3.981, 2.158, 4.905], [0.535, 4.818, 4.514], [2.013, 7.549, 8.105], [4.757, 1.048, 2.403], [9.834, 1.205, 6.879], [4.535, 4.811, 9.024], [8.908, 8.864, 4.165], [5.425, 5.391, 2.179], [2.0, 4.732, 9.004], [0.462, 6.947, 6.084], [6.822, 0.596, 0.475], [4.974, 8.571, 6.737], [6.821, 2.408, 2.271], [6.163, 6.817, 0.066], [7.533, 0.792, 8.274], [3.149, 9.797, 8.722], [4.639, 0.93, 7.212], [5.212, 7.916, 4.148], [9.699, 8.801, 1.627], [7.713, 0.237, 5.688], [9.326, 1.021, 3.722], [10.04, 6.755, 3.158], [7.892, 3.959, 3.944], [2.319, 6.148, 3.011], [0.012, 0.658, 0.597], [2.016, 1.16, 6.308], [1.025, 8.857, 10.17], [1.931, 2.396, 0.576], [6.227, 4.886, 5.873], [9.358, 3.044, 1.766], [2.734, 8.19, 5.526], [1.076, 1.068, 8.756], [9.989, 5.595, 9.851], [3.253, 3.169, 7.255], [4.311, 10.193, 4.693], [0.515, 4.845, 1.685]], "Si": [[3.309, 4.598, 7.978], [8.288, 10.392, 4.174], [5.239, 8.211, 0.051], [0.786, 5.717, 3.076], [7.308, 10.289, 9.593], [6.178, 8.569, 2.909], [7.651, 4.191, 5.531], [6.34, 0.888, 2.021], [6.748, 6.073, 1.492], [9.009, 7.944, 2.826], [4.267, 8.716, 5.263], [7.933, 3.549, 2.37], [10.374, 5.441, 5.92], [0.339, 4.553, 8.883], [2.41, 8.537, 9.351], [1.519, 8.054, 6.631], [9.65, 4.396, 0.631], [10.134, 9.567, 0.283], [8.211, 1.27, 6.837], [3.525, 1.788, 6.464], [3.818, 0.935, 3.733], [0.808, 0.589, 7.232], [0.723, 1.844, 10.141]]}}, "run_times": ["a learned potential's quench at 7 K/ps in LAMMPS, 4 melts to a run, 4 runs (398 to 401 atoms): 4,586 to 4,746 s each on 4 vCPUs (AMD EPYC).", "a learned potential's quench of 6 small cells in LAMMPS (79 atoms): 172 s on 4 vCPUs (Intel Xeon).", "r²SCAN relaxation, 6 runs (79 to 82 atoms): 53 to 80 s each on 16 vCPUs (Intel Xeon).", "r²SCAN single point, 6 runs (79 to 82 atoms): 9 to 13 s each on 16 vCPUs (Intel Xeon).", "HSE06 single point, 6 runs (79 to 82 atoms): 17 to 41 s each on 16 vCPUs (Intel Xeon)."]}